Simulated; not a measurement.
{"material": "R-3 Mo₃Te₄(10-11) on Pna2₁ CdP₂(010)", "family": "metals on semiconductors and insulators", "design": {"substrate": "CdP2", "film": "Mo3Te4", "fit": 1}, "method": "One abrupt interface between two stoichiometric slabs in vacuum, at 0 K, with the film strained to the substrate. Each crystal was relaxed beforehand in r²SCAN+rVV10 in VASP. The learned potential PET-MAD ranked its faces and endings, and with D3 chose the arrangement, and but for a ferromagnet set the film's thinning and inner displacements and each slab's far face, which DFT holds as they are. r²SCAN+rVV10 in our DFT code (PAW, 480 eV, dipole correction) relaxed up to 6 Å on each side of the interface, and the same atoms of each slab alone, for up to three pairs of endings. The values are those of the pair with the highest work of separation less what its two cuts cost in the potential. Band edges are those of the unstrained bulk crystals in HSE06, plus any spin–orbit shift from r²SCAN in VASP, lined up by the atoms' potentials in each slab's middle, and followed to the interface along any field there.", "check_against_measurements": {"summary": "The barriers were compared with published measurements on 249 pairs, whatever face was measured and with a pair's two barriers related by its measured gap, and were 0.45 eV off for electrons and 0.53 for holes (root mean square), with the largest misses on wide gaps. Their differences between two substrates under one metal beat predicting none, though for electrons only narrowly without the gaps of over 5 eV, but those between two metals on one substrate didn't: they were 0.44 eV off against 0.38, though 70% of those measured at 0.2 eV or more had the right sign. The works were compared with those of 62 pairs, mostly from liquid drops on ceramics or glass and then raised by 28% (the median by which the solid metals' calculated surface energies exceed their liquids' measured surface tensions), and were 0.76 J/m² too high on average, most of all on nitrides, SiC and diamond, and their differences were worse than predicting none (1.04 against 0.54 J/m²). The dipole is unchecked. Where two metals' barriers were calculated to differ by 0.65 eV or more, the measured difference was typically a third of that, so a ranking of metals is the calculation's, and may not hold in real contacts. The 25 electron barriers that were calculated at 0.6 eV or less, with 1.5 eV or more for holes, were 0.5 eV too low on average. About a fifth of the library was added after this comparison: most of its magnets, ordered alloys and semimetals, every crystal of over 24 atoms, and those with Pr, Nd or a noble gas. Eleven electron barriers with those metals, seven of them Cr's, were then 0.77 eV off, or 0.43 without Cr on BN, which was 2.2 eV too low. Three more were stopped unfinished.", "properties": {"electron barrier": {"bar": "missed, with an error in a change of substrate of 0.63 eV, against a bar of 0.40 and 1.31 for predicting no change", "least_change_taken_as_resolved": "0.65 eV"}, "hole barrier": {"bar": "missed, with an error in a change of substrate of 0.80 eV, against a bar of 0.40 and 1.71 for predicting no change", "least_change_taken_as_resolved": "0.8 eV"}}, "failed": {"a barrier's change between two metals on one substrate": "an error of 0.44 eV, against a bar of 0.40 and 0.38 for predicting no change", "work of separation": "an error in a change of 1.04 J/m², against a bar of 0.45 and 0.54 for predicting no change"}}, "known_limit": "An outer plane is only partly filled on CdP₂(010) (which keeps P of a plane of P₂). Such a face's bare levels may be far from a real surface's, and so may the line-up where the crystals hardly bond. Against measurements of liquid metals on crystals with a gap, this method's works of separation did worse than predicting no change. They are those of ideal, clean faces, and can be many times the measured ones, above all on diamond, SiC and nitrides.", "warnings": ["Nothing tests whether the two crystals would react, or whether this interface could be grown. Other faces, endings or oxygen contents can give very different values."], "substrate": {"formula": "CdP2", "space_group": "Pna2_1", "lattice_lengths_A": [9.919, 5.402, 5.17], "face": "(010)", "cells_in_the_ending": 1, "outer_planes_before_relaxing": "Cd, P at 0.9 Å, P at 1.8 Å, CdP at 2.6 Å", "hse06_gap_eV": 2.12, "spin_orbit_coupling_included": true, "bare_ionisation_energy_eV": 4.51, "bare_electron_affinity_eV": 2.39}, "film": {"formula": "Mo3Te4", "space_group": "R-3", "lattice_lengths_A": [10.278, 10.278, 11.773], "face": "(10-11)", "cells_in_the_ending": 1, "outer_planes_before_relaxing": "Te, MoTe at 0.8 Å, Te at 1.0 Å, MoTe at 2.0 Å", "bare_work_function_eV": 5.08}, "fit": "2 cells of Mo₃Te₄(10-11) on 2 of CdP₂(010), with [10-1-2] along [100], in 102.6 Å² and 140 atoms; the film is strained by +0.8% and +0.6% in the plane and +0.1% along its normal", "values": {"electron_barrier_eV": 1.8, "hole_barrier_eV": 0.32, "work_of_separation_J_per_m2": 0.63, "shortest_distance_across_A": 2.58, "interface_dipole_eV": 0.9}, "standard_errors": {}, "definitions": {"electron_barrier_eV": "The substrate's conduction edge less the Fermi level.", "hole_barrier_eV": "The Fermi level less the substrate's valence edge.", "work_of_separation_J_per_m2": "The energy to part the interface into two relaxed slabs, with the film still strained.", "shortest_distance_across_A": "The shortest distance between an atom of the substrate and one of the film.", "interface_dipole_eV": "How far joining raises the film's levels against the substrate's, from where a common vacuum level puts them."}, "search": ["the learned potential PET-MAD, with D3's dispersion, relaxed 32 placings, and has a work of separation of 0.77 J/m² for this one", "CdP₂ ends, before relaxing and in one cell of its face, in Cd, P at 0.9 Å, P at 1.8 Å, CdP at 2.6 Å", "Mo₃Te₄ ends, before relaxing and in one cell of its face, in Te, MoTe at 0.8 Å, Te at 1.0 Å, MoTe at 2.0 Å"], "other_endings": [], "bonding": "shortest distance across 2.58 Å (Mo–P, the film's atom first); contacts within 1.17 times their covalent radii and 0.7 Å of both atoms' shortest: Mo–P 1.0 per nm² at 2.58 Å, Te–Cd 4.9 per nm² at 2.80–3.23 Å, Mo–Cd 1.0 per nm² at 3.42 Å", "structure": {"cell_A": [[0.0, 9.919, 0.0], [-10.34, 0.0, 0.0], [0.0, 0.0, 48.0]], "symbols": "Cd P P P Cd P P Cd P P Cd P P Cd P P Cd P P Cd P P Cd P P Cd P P Cd P P Cd P P Cd P P Cd P P P Cd Cd P P P Cd P P Cd P P Cd P P Cd P P Cd P P Cd P P Cd P P Cd P P Cd P P Cd P P Cd P P Cd P P P Cd Te Te Mo Te Te Mo Mo Mo Mo Te Te Mo Te Te Te Te Mo Te Te Mo Mo Mo Mo Te Te Mo Te Te Te Te Mo Te Te Mo Mo Mo Mo Te Te Mo Te Te Te Te Mo Te Te Mo Mo Mo Mo Te Te Mo Te Te", "substrate_atoms": 84, "positions_from_the_learned_potential_A": [[-5.3, 1.21, 7.37], [-2.01, 9.59, 7.79], [-3.31, 1.17, 8.85], [-0.75, 8.57, 9.25], [-2.78, 3.35, 10.01], [-4.47, 9.91, 10.29], [-4.5, 5.18, 10.41], [-2.53, 8.37, 11.12], [-0.75, 3.81, 11.46], [-3.4, 6.15, 12.02], [-5.18, 1.51, 12.27], [-1.83, 4.93, 12.98], [-1.81, 9.86, 13.19], [-5.17, 6.48, 13.88], [-3.38, 1.19, 14.1], [-0.79, 8.73, 14.73], [-2.58, 3.44, 14.96], [-4.4, 0.06, 15.64], [-4.4, 5.02, 15.89], [-2.58, 8.4, 16.58], [-0.79, 3.77, 16.8], [-3.38, 6.15, 17.43], [-5.17, 1.52, 17.66], [-1.81, 4.9, 18.34], [-1.81, 9.86, 18.59], [-5.17, 6.48, 19.28], [-3.38, 1.19, 19.5], [-0.79, 8.73, 20.14], [-2.58, 3.44, 20.36], [-4.41, 0.08, 21.05], [-4.4, 5.01, 21.26], [-2.61, 8.41, 21.97], [-0.8, 3.78, 22.2], [-3.32, 6.11, 22.79], [-5.1, 1.61, 23.1], [-1.91, 4.73, 23.81], [-1.83, 0.01, 23.9], [-5.34, 6.56, 24.27], [-3.29, 1.33, 24.89], [-0.86, 8.74, 25.44], [-4.43, 0.18, 26.31], [-2.66, 8.54, 27.26], [-0.13, 1.21, 7.37], [-7.18, 9.59, 7.79], [-8.48, 1.17, 8.85], [-5.92, 8.57, 9.25], [-7.95, 3.35, 10.01], [-9.64, 9.91, 10.29], [-9.67, 5.18, 10.41], [-7.7, 8.37, 11.12], [-5.92, 3.81, 11.46], [-8.57, 6.15, 12.02], [-0.01, 1.51, 12.27], [-7.0, 4.93, 12.98], [-6.98, 9.86, 13.19], [-10.34, 6.48, 13.88], [-8.55, 1.19, 14.1], [-5.96, 8.73, 14.73], [-7.75, 3.44, 14.96], [-9.57, 0.06, 15.64], [-9.57, 5.02, 15.89], [-7.75, 8.4, 16.58], [-5.96, 3.77, 16.8], [-8.55, 6.15, 17.43], [-10.34, 1.52, 17.66], [-6.98, 4.9, 18.34], [-6.98, 9.86, 18.59], [-10.34, 6.48, 19.28], [-8.55, 1.19, 19.5], [-5.96, 8.73, 20.14], [-7.75, 3.44, 20.36], [-9.58, 0.09, 21.04], [-9.57, 5.03, 21.28], [-7.78, 8.43, 21.99], [-6.0, 3.8, 22.21], [-8.52, 6.13, 22.83], [-10.27, 1.57, 23.13], [-7.08, 4.75, 23.83], [-7.06, 0.1, 23.91], [-0.23, 6.58, 24.33], [-8.54, 1.35, 25.01], [-5.87, 8.8, 25.26], [-9.63, 0.03, 26.39], [-7.59, 8.4, 27.01], [-0.55, 8.9, 40.63], [-9.15, 2.45, 39.97], [-8.5, 9.75, 39.62], [-7.8, 7.07, 39.64], [-5.94, 0.41, 38.78], [-0.37, 0.71, 38.49], [-10.06, 8.0, 38.19], [-8.31, 1.43, 37.57], [-7.64, 8.67, 37.31], [-2.06, 9.01, 37.03], [-0.21, 2.32, 36.18], [-9.84, 9.58, 36.08], [-9.17, 6.94, 35.84], [-7.31, 0.52, 35.2], [-0.67, 9.35, 33.51], [-9.17, 2.94, 32.94], [-8.48, 0.29, 32.63], [-7.75, 7.57, 32.53], [-5.9, 0.88, 31.74], [-0.32, 1.23, 31.37], [-9.98, 8.5, 31.15], [-8.25, 1.93, 30.58], [-7.57, 9.2, 30.24], [-1.97, 9.5, 29.91], [-0.11, 2.85, 29.09], [-9.7, 0.2, 28.98], [-9.29, 7.28, 28.84], [-7.18, 1.2, 28.25], [-5.72, 3.94, 40.63], [-3.98, 7.41, 39.97], [-3.33, 4.79, 39.62], [-2.63, 2.11, 39.64], [-0.77, 5.37, 38.78], [-5.54, 5.66, 38.49], [-4.89, 3.04, 38.19], [-3.14, 6.39, 37.57], [-2.47, 3.71, 37.31], [-7.23, 4.05, 37.03], [-5.38, 7.27, 36.18], [-4.67, 4.62, 36.08], [-4.0, 1.98, 35.84], [-2.14, 5.48, 35.2], [-5.84, 4.39, 33.51], [-3.93, 7.91, 32.82], [-3.29, 5.25, 32.61], [-2.58, 2.6, 32.51], [-0.74, 5.86, 31.7], [-5.5, 6.15, 31.42], [-4.82, 3.49, 31.15], [-3.06, 6.8, 30.45], [-2.43, 4.24, 30.23], [-7.22, 4.53, 29.98], [-5.34, 7.77, 29.13], [-4.69, 5.09, 29.1], [-3.95, 2.49, 28.75], [-2.33, 5.76, 27.83]], "relaxed_positions_A": [[-5.3, 1.21, 7.37], [-2.01, 9.59, 7.79], [-3.31, 1.17, 8.85], [-0.75, 8.57, 9.25], [-2.78, 3.35, 10.01], [-4.47, 9.91, 10.29], [-4.5, 5.18, 10.41], [-2.53, 8.37, 11.12], [-0.75, 3.81, 11.46], [-3.4, 6.15, 12.02], [-5.18, 1.51, 12.27], [-1.83, 4.93, 12.98], [-1.81, 9.86, 13.19], [-5.17, 6.48, 13.88], [-3.38, 1.19, 14.1], [-0.79, 8.73, 14.73], [-2.58, 3.44, 14.96], [-4.4, 0.06, 15.64], [-4.4, 5.02, 15.89], [-2.58, 8.4, 16.58], [-0.79, 3.77, 16.8], [-3.38, 6.15, 17.43], [-5.17, 1.52, 17.66], [-1.81, 4.9, 18.34], [-1.81, 9.86, 18.59], [-5.17, 6.48, 19.28], [-3.38, 1.19, 19.5], [-0.79, 8.73, 20.14], [-2.58, 3.44, 20.36], [-4.4, 0.07, 21.06], [-4.39, 5.03, 21.28], [-2.59, 8.39, 21.95], [-0.8, 3.76, 22.2], [-3.28, 6.09, 22.82], [-5.1, 1.59, 23.08], [-1.89, 4.68, 23.85], [-1.81, 0.01, 23.93], [-5.33, 6.51, 24.24], [-3.29, 1.3, 24.91], [-0.84, 8.69, 25.42], [-4.46, 0.17, 26.34], [-2.64, 8.58, 27.23], [-0.13, 1.21, 7.37], [-7.18, 9.59, 7.79], [-8.48, 1.17, 8.85], [-5.92, 8.57, 9.25], [-7.95, 3.35, 10.01], [-9.64, 9.91, 10.29], [-9.67, 5.18, 10.41], [-7.7, 8.37, 11.12], [-5.92, 3.81, 11.46], [-8.57, 6.15, 12.02], [-0.01, 1.51, 12.27], [-7.0, 4.93, 12.98], [-6.98, 9.86, 13.19], [-10.34, 6.48, 13.88], [-8.55, 1.19, 14.1], [-5.96, 8.73, 14.73], [-7.75, 3.44, 14.96], [-9.57, 0.06, 15.64], [-9.57, 5.02, 15.89], [-7.75, 8.4, 16.58], [-5.96, 3.77, 16.8], [-8.55, 6.15, 17.43], [-10.34, 1.52, 17.66], [-6.98, 4.9, 18.34], [-6.98, 9.86, 18.59], [-10.34, 6.48, 19.28], [-8.55, 1.19, 19.5], [-5.96, 8.73, 20.14], [-7.75, 3.44, 20.36], [-9.58, 0.08, 21.05], [-9.56, 5.03, 21.29], [-7.78, 8.42, 21.97], [-5.98, 3.79, 22.2], [-8.48, 6.12, 22.85], [-10.24, 1.58, 23.12], [-7.07, 4.71, 23.86], [-7.09, 0.1, 23.93], [-0.2, 6.52, 24.3], [-8.55, 1.32, 25.06], [-5.86, 8.77, 25.23], [-9.67, -0.0, 26.43], [-7.62, 8.35, 26.92], [-0.59, 8.93, 40.68], [-9.19, 2.48, 40.02], [-8.53, 9.77, 39.67], [-7.83, 7.1, 39.69], [-5.97, 0.44, 38.83], [-0.4, 0.73, 38.54], [-10.09, 8.03, 38.24], [-8.35, 1.46, 37.62], [-7.67, 8.7, 37.36], [-2.09, 9.04, 37.08], [-0.24, 2.34, 36.23], [-9.87, 9.61, 36.13], [-9.2, 6.96, 35.89], [-7.35, 0.55, 35.25], [-0.7, 9.38, 33.56], [-9.17, 2.92, 32.94], [-8.51, 0.28, 32.65], [-7.76, 7.57, 32.54], [-5.95, 0.88, 31.75], [-0.36, 1.21, 31.39], [-10.05, 8.51, 31.18], [-8.29, 1.9, 30.57], [-7.6, 9.18, 30.24], [-2.02, 9.5, 29.93], [-0.19, 2.83, 29.13], [-9.75, 0.19, 29.0], [-9.27, 7.29, 28.91], [-7.19, 1.15, 28.25], [-5.76, 3.97, 40.68], [-4.02, 7.44, 40.02], [-3.36, 4.81, 39.67], [-2.66, 2.14, 39.69], [-0.8, 5.4, 38.83], [-5.57, 5.69, 38.54], [-4.92, 3.07, 38.24], [-3.18, 6.42, 37.62], [-2.5, 3.74, 37.36], [-7.26, 4.08, 37.08], [-5.41, 7.3, 36.23], [-4.7, 4.65, 36.13], [-4.03, 2.0, 35.89], [-2.18, 5.51, 35.25], [-5.87, 4.42, 33.56], [-3.97, 7.89, 32.88], [-3.36, 5.25, 32.68], [-2.62, 2.61, 32.54], [-0.81, 5.87, 31.75], [-5.55, 6.14, 31.43], [-4.87, 3.52, 31.17], [-3.11, 6.83, 30.51], [-2.47, 4.22, 30.28], [-7.23, 4.54, 29.91], [-5.36, 7.76, 29.15], [-4.69, 5.11, 29.12], [-4.04, 2.55, 28.72], [-2.32, 5.79, 27.94]], "largest_force_eV_per_A": 0.071}, "run_times": ["structure search with the learned potential PET-MAD and D3 (140 atoms): 295 s on 16 vCPUs (AMD EPYC).", "r²SCAN+rVV10 potentials and edges of a bulk crystal in our DFT code (12 atoms): 7 s on 16 vCPUs (AMD EPYC).", "HSE06 band edges of a bulk crystal in our DFT code (12 atoms): 13 s on 16 vCPUs (AMD EPYC).", "r²SCAN+rVV10 relaxation of a slab in our DFT code, 3 runs (56 to 140 atoms): 79 to 849 s each on 16 vCPUs (AMD EPYC, Intel Xeon).", "r²SCAN+rVV10 single point of a slab in our DFT code (140 atoms): 266 s on 60 vCPUs (AMD EPYC).", "r²SCAN+rVV10 single point of a slab in our DFT code, 2 runs (56 to 84 atoms): 43 to 94 s each on 16 vCPUs (AMD EPYC)."]}